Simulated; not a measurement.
{"property": "nucleation of a metal on a surface: a small cluster, flat against heaped", "metal": "Cu", "atoms": 2, "substrate": "fluorinated α-Al₂O₃(0001), with 15.3 bridging F per nm²", "series": ["Cu clusters on fluorinated α-Al₂O₃(0001), with 15.3 bridging F per nm², by the number of atoms", "Clusters of 2 atoms on fluorinated α-Al₂O₃(0001), with 15.3 bridging F per nm², by the metal", "Clusters of 2 Cu atoms, by the substrate"], "slab": "The slab was cut from the bulk crystal, with 4 Al–O₃–Al layers, of which the lowest is held. Each outer Al and its three O were replaced by three F. Its back has the same ending, which is held too. Its cell has 126 atoms.", "method": "Plane-wave PAW DFT, with a dipole correction, a 2×2 k-mesh and 0.03 eV of Gaussian smearing, from which the energies are extrapolated to none. r²SCAN+rVV10 (cutoff 570 eV) chose the structures. PBEsol (510 eV) and rev-vdW-DF2 (510 eV) relaxed those again wherever they give a value, with no wider search. All are on r²SCAN+rVV10's lattice. HSE06+D3(BJ) (510 eV) gives single points on r²SCAN+rVV10's structures. In the DFT code each final energy had a search for lower electronic states with collinear spins, which doesn't try every magnetic order. There is no spin–orbit, zero-point or thermal term, and no vibrations were calculated. The free atom is in each method's lowest state, which needn't be the real atom's.", "search": "The learned potentials PET-MAD-S v1.6.0 and PET-OMat-S v1.0.0 (with D3) and a third one relaxed 366 random, grown and altered starts, and any that split or came within 4.3 Å of its periodic image was dropped. r²SCAN+rVV10 at 450 eV on a 1×1 k-mesh shifted off Γ began to relax 11 of their low structures, and went on with 8, of which 4 had the full settings. A potential also chose some of the relaxations' steps, but every structure here ends on DFT's own forces (at most 0.06 eV/Å, or 0.08 in the other relaxed methods).", "definitions": "A cluster is heaped if an atom sits on top of others, or stands over 1.2 Å above one and clearly further from the slab, so an upright one counts. Any other is called flat, and can be tilted, puckered or even three-dimensional. Either may be a saddle. One under which a bond of the slab has parted counts apart, as reacted. Reactions, alloying and defects weren't searched for. But for their difference, the energies are of the lower of flat and heaped, and a positive binding is a gain.", "known_errors": "This method missed our own marks against measurements. In r²SCAN+rVV10, dimers' binding on metals had a median error of 47% (0.09 eV; always guessing the measured median gives 34%), too strong in 6 of 14, with the right sign in 10 of 11 changes over 0.1 eV. Lone atoms' binding, nearly all on metals, had a median error of 26% (0.53 eV; always guessing the measured median gives 15%), too strong in 21 of 26, with the right sign in 48 of 62 changes over 0.1 eV. Whether the flat cluster of six is the lower gave the observed wetting in 50 of 59 pairs, and wrongly said 'wets' in 9 and 'does not wet' in 0, while guessing that metals alone are wetted gets 50. No nitride, silica or passivated face was among these. A search of twice the effort from another seed, on 25 random pairs of this sort, ended over 0.1 eV lower for 8 of 129 structures and as much higher for 1 (by at most 1.2 eV, or 11% of that one's binding against free atoms). It found 6 forms that the first hadn't, and missed 3. With a denser mesh (and a metal one layer thicker) or a wider sheet, the binding per atom of 12 clusters of four against free atoms moved by at most 0.09 eV (2%). Heaped less flat moved by at most 0.11 eV (10% of its mean size), but for one case whose new search missed the lowest heap, by 2.0 eV.", "energies_eV": {"heaped less flat, for the whole cluster (positive if flat is lower)": {"r²SCAN+rVV10": -0.16, "PBEsol": -0.11, "rev-vdW-DF2": -0.05, "HSE06+D3(BJ)": -0.02}, "binding per atom, against lone adatoms": {"r²SCAN+rVV10": 1.18, "PBEsol": 1.28, "rev-vdW-DF2": 1.12, "HSE06+D3(BJ)": 0.9}, "binding of the last atom, against a lone adatom": {"r²SCAN+rVV10": 2.37, "PBEsol": 2.55, "rev-vdW-DF2": 2.23, "HSE06+D3(BJ)": 1.8}, "energy per atom over the bulk metal": {"r²SCAN+rVV10": 2.81, "PBEsol": 2.78, "rev-vdW-DF2": 2.38}, "binding per atom, against free atoms": {"r²SCAN+rVV10": 1.33, "PBEsol": 1.3, "rev-vdW-DF2": 1.22, "HSE06+D3(BJ)": 1.13}}, "agreement_on_the_sign": {"heaped less flat, for the whole cluster (positive if flat is lower)": "too close to tell, as a value is within 0.05 eV of zero", "binding per atom, against lone adatoms": "all 4 methods agree"}, "structures_in_r²SCAN+rVV10": {"surface_cell_ang": [[12.58, 0.0], [-6.29, 10.89]], "flat": {"shape": "a line", "raised_atoms": 0, "distances_between_neighbours_ang": [2.18], "each_atom's_nearest_in_the_slab_ang": ["F 3.18, F 3.21, F 3.37", "F 3.08, F 3.53"], "heights_over_the_clean_slab's_highest_atom_but_H_ang": [2.81, 2.96], "largest_move_of_a_slab_atom_but_H_ang": 0.03, "bader_charge_e": 0.06, "atoms'_Hirshfeld_moments_muB": [0.0, 0.0], "moment_of_the_cell_muB": 0.0, "highest_filled_and_lowest_empty_level_on_the_mesh_from_the_vacuum_eV": [-4.73, -2.89], "binding_within_the_cluster_lifted_off_and_frozen_eV": 2.26, "binding_of_that_frozen_cluster_to_the_slab_eV": 0.23, "distance_to_its_periodic_image_ang": 10.6, "atoms_from_its_middle_ang": ["Cu -1.03 0.36 -0.07", "Cu 1.03 -0.36 0.07"], "nearest_slab_atoms_ang": ["F 1.86 -0.29 -2.89", "F -0.15 1.52 -2.90", "F -0.72 -1.12 -2.90", "F -2.64 1.28 -2.88"]}, "heaped": {"shape": "a line", "raised_atoms": 1, "distances_between_neighbours_ang": [2.18], "each_atom's_nearest_in_the_slab_ang": ["F 2.18", "F 4.32"], "heights_over_the_clean_slab's_highest_atom_but_H_ang": [2.0, 4.0], "largest_move_of_a_slab_atom_but_H_ang": 0.03, "bader_charge_e": 0.03, "atoms'_Hirshfeld_moments_muB": [0.0, 0.0], "moment_of_the_cell_muB": 0.0, "highest_filled_and_lowest_empty_level_on_the_mesh_from_the_vacuum_eV": [-4.49, -2.26], "binding_within_the_cluster_lifted_off_and_frozen_eV": 2.26, "binding_of_that_frozen_cluster_to_the_slab_eV": 0.39, "distance_to_its_periodic_image_ang": 11.9, "atoms_from_its_middle_ang": ["Cu -0.11 0.42 -1.00", "Cu 0.11 -0.42 1.00"], "nearest_slab_atoms_ang": ["F -0.39 1.27 -2.98", "F 1.56 -1.11 -3.01", "F -1.48 -1.60 -3.01", "F 2.10 1.51 -3.01"]}}, "states_in_HSE06+D3(BJ)": {"flat": {"moment_of_the_cell_muB": 0.0, "highest_filled_and_lowest_empty_level_on_the_mesh_from_the_vacuum_eV": [-5.53, -2.48]}, "heaped": {"moment_of_the_cell_muB": 0.0, "highest_filled_and_lowest_empty_level_on_the_mesh_from_the_vacuum_eV": [-5.28, -1.98]}, "clean slab": {"band_edges_from_the_vacuum_on_a_3x3_mesh_through_Gamma_eV": [-10.19, -1.5]}, "D3's_part_of_heaped_less_flat_which_can_jump_with_coordination_eV": -0.01}, "lone_adatom": {"binding_against_the_free_atom_eV": {"r²SCAN+rVV10": 0.14, "PBEsol": 0.02, "rev-vdW-DF2": 0.1, "HSE06+D3(BJ)": 0.23}, "in_r²SCAN+rVV10": {"each_atom's_nearest_in_the_slab_ang": ["F 3.04, F 3.04, F 3.05"], "heights_over_the_clean_slab's_highest_atom_but_H_ang": [2.47], "largest_move_of_a_slab_atom_but_H_ang": 0.0, "bader_charge_e": 0.05, "atoms'_Hirshfeld_moments_muB": [0.9], "moment_of_the_cell_muB": 1.0, "highest_filled_and_lowest_empty_level_on_the_mesh_from_the_vacuum_eV": [-4.87, -3.47]}}, "free_atom's_unpaired_electrons": {"r²SCAN+rVV10": 1.0, "PBEsol": 1.0, "rev-vdW-DF2": 1.0, "HSE06+D3(BJ)": 1.0}, "bulk_metal_cohesive_energy_eV": {"r²SCAN+rVV10": 4.14, "PBEsol": 4.08, "rev-vdW-DF2": 3.6}, "clean_slab_in_r²SCAN+rVV10": {"band_edges_from_the_vacuum_on_a_3x3_mesh_through_Gamma_eV": [-9.32, -1.61]}, "run_times": ["relaxations with a learned potential, and not DFT, 6 runs (127 to 128 atoms): 1 to 12 s each on one shared H100.", "search for a cluster's structures on the learned potential PET-MAD-S v1.6.0, 2 runs (127 to 128 atoms): 299 to 790 s each on 8 vCPUs (AMD EPYC).", "search for a cluster's structures on the learned potential PET-OMat-S v1.0.0, 2 runs (127 to 128 atoms): 288 to 455 s each on 8 vCPUs (AMD EPYC, Intel Xeon).", "r²SCAN+rVV10 points of a first look at a cluster, in the DFT code, 6 runs (127 to 128 atoms): 156 to 270 s each on 8 vCPUs (AMD EPYC 9755, Intel Xeon).", "r²SCAN+rVV10 points of a first look at a cluster (first steps chosen on PET-MAD-S v1.6.0, corrected to them), in the DFT code, 6 runs (127 to 128 atoms): 147 to 245 s each on 8 vCPUs (AMD EPYC 9755, Intel Xeon).", "r²SCAN+rVV10 points of a first look at a cluster (first steps chosen on PET-OMat-S v1.0.0, corrected to them), in the DFT code, 5 runs (127 to 128 atoms): 214 to 485 s each on 8 vCPUs (AMD EPYC 9755, Intel Xeon).", "r²SCAN+rVV10 points that relax a cluster (first steps chosen on PET-OMat-S v1.0.0, corrected to them), in the DFT code, 4 runs (127 to 128 atoms): 66 to 951 s each on 8 vCPUs (AMD EPYC 9755, Intel Xeon).", "r²SCAN+rVV10 points that relax a cluster, in the DFT code, 4 runs (127 to 128 atoms): 128 to 258 s each on 8 vCPUs (AMD EPYC 9755).", "r²SCAN+rVV10 points that relax a cluster (first steps chosen on PET-MAD-S v1.6.0, corrected to them), in the DFT code, 4 runs (127 to 128 atoms): 36 to 381 s each on 8 vCPUs (AMD EPYC, AMD EPYC 9755).", "r²SCAN+rVV10 points that relax a cluster, with the search for lower states, in the DFT code, 3 runs (127 to 128 atoms): 337 to 1,032 s each on 16 vCPUs (Intel Xeon, Intel Xeon 6975P-C).", "r²SCAN+rVV10 points that relax a cluster, with the search for lower states (first steps chosen on PET-MAD-S v1.6.0, corrected to them), in the DFT code, 2 runs (128 atoms): 884 to 1,097 s each on 16 vCPUs (Intel Xeon, Intel Xeon Platinum 8488C).", "PBEsol points that relax a cluster, with the search for lower states, in the DFT code, 2 runs (127 to 128 atoms): 160 to 193 s each on 16 vCPUs (AMD EPYC, Intel Xeon).", "rev-vdW-DF2 points that relax a cluster, with the search for lower states, in the DFT code, 2 runs (127 to 128 atoms): 226 to 232 s each on 16 vCPUs (Intel Xeon).", "HSE06+D3(BJ) single point of a cluster on its slab, with the search for lower states, in the DFT code, 3 runs (127 to 128 atoms): 2,105 to 2,240 s each on 32 vCPUs (AMD EPYC 9755).", "r²SCAN+rVV10 single points of a cluster lifted off its slab, with the search for lower states, in the DFT code, 2 runs (2 atoms): 83 to 85 s each on 8 vCPUs (AMD EPYC 9755, Intel Xeon).", "PBEsol points that relax a cluster, with the search for lower states (first steps chosen on PET-MAD-S v1.6.0, corrected to them), in the DFT code (128 atoms): 383 s on 16 vCPUs (Intel Xeon Platinum 8259CL).", "rev-vdW-DF2 points that relax a cluster, with the search for lower states (first steps chosen on PET-MAD-S v1.6.0, corrected to them), in the DFT code (128 atoms): 547 s on 16 vCPUs (Intel Xeon).", "r²SCAN+rVV10 relaxation of a clean slab (126 atoms): 251 s on 16 vCPUs (Intel Xeon).", "test of whether clusters break a slab's bonds, on the learned potential PET-MAD-S v1.6.0 (130 atoms): 428 s on 4 vCPUs (AMD EPYC).", "test of whether clusters break a slab's bonds, on the learned potential PET-OMat-S v1.0.0 (130 atoms): 317 s on 4 vCPUs (AMD EPYC).", "drawing of a cluster's random starts, 14 runs (127 to 132 atoms): 3 to 5 s each on 4 vCPUs (AMD EPYC, Intel Xeon).", "r²SCAN+rVV10 points that relax a cluster, with the search for lower states (first steps chosen on PET-OMat-S v1.0.0, corrected to them), in the DFT code (127 atoms): 318 s on 16 vCPUs (AMD EPYC).", "PBEsol relaxation of a clean slab, 2 runs (126 atoms): 38 to 140 s each on 16 vCPUs (Intel Xeon).", "rev-vdW-DF2 relaxation of a clean slab, 2 runs (126 atoms): 41 to 255 s each on 16 vCPUs (Intel Xeon).", "r²SCAN+rVV10 single point of a clean slab, with the search for lower states, in the DFT code (126 atoms): 245 s on 16 vCPUs (AMD EPYC 9755).", "r²SCAN+rVV10 states of a free atom in the DFT code (1 atoms): 40 s on 8 vCPUs (AMD EPYC).", "r²SCAN+rVV10 relaxation of a bulk metal in the DFT code (1 atoms): 10 s on 8 vCPUs (AMD EPYC).", "r²SCAN+rVV10 single point of a clean slab, for its band edges, in the DFT code (126 atoms): 13 s on 32 vCPUs (AMD EPYC).", "PBEsol single point of a clean slab, with the search for lower states, in the DFT code (126 atoms): 96 s on 16 vCPUs (Intel Xeon).", "PBEsol states of a free atom in the DFT code (1 atoms): 11 s on 8 vCPUs (AMD EPYC).", "PBEsol relaxation of a bulk metal in the DFT code (1 atoms): 8 s on 8 vCPUs (AMD EPYC).", "rev-vdW-DF2 single point of a clean slab, with the search for lower states, in the DFT code (126 atoms): 114 s on 16 vCPUs (AMD EPYC).", "rev-vdW-DF2 states of a free atom in the DFT code (1 atoms): 20 s on 8 vCPUs (AMD EPYC).", "rev-vdW-DF2 relaxation of a bulk metal in the DFT code (1 atoms): 8 s on 8 vCPUs (AMD EPYC).", "HSE06+D3(BJ) single point of a clean slab, with the search for lower states, in the DFT code (126 atoms): 1,482 s on 32 vCPUs (Intel Xeon).", "HSE06+D3(BJ) states of a free atom in the DFT code (1 atoms): 29 s on 8 vCPUs (AMD EPYC).", "HSE06+D3(BJ) single point of a clean slab, for its band edges, in the DFT code (126 atoms): 319 s on 32 vCPUs (AMD EPYC 9755)."]}